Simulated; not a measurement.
{"material": "Fd-3m MgAl₂O₄(110) on P-4m2 AlGaAs₂(112) [zincblende (110)]", "family": "junctions of semiconductors and insulators", "design": {"substrate": "AlGaAs2", "film": "MgAl2O4", "fit": 1}, "method": "One abrupt interface between two stoichiometric slabs in vacuum, at 0 K, with the film strained to the substrate. Indices are on the axes of each space group's standard setting. Each crystal was relaxed beforehand in r²SCAN+rVV10 in VASP. The learned potential PET-MAD ranked its faces and endings, and with D3 chose the arrangement, and but for magnetic metals and some other magnets set the film's thinning and inner displacements and each slab's far face, which DFT holds as they are. r²SCAN+rVV10 in our DFT code (PAW, 480 eV, dipole correction) relaxed up to 6 Å on each side of the interface, and the same atoms of each slab alone, for up to three pairs of endings. The values are those of the pair with the highest work of separation less the cost of its two cuts, which is the potential's less what the bare slabs gain in DFT. Band edges are those of the unstrained bulk crystals in HSE06, plus any spin–orbit shift from r²SCAN in VASP, lined up by the atoms' potentials in each slab's middle, and followed to the interface along any field there.", "check_against_measurements": {"summary": "The valence offsets were compared with published measurements on 103 pairs, whatever face was measured, and the conduction offsets on 40, many of them derived from measured gaps. They were 0.91 and 0.93 eV off (root mean square). Half of the valence offsets were within 0.38 eV, but 19 missed by over 1 eV, and the worst by 3.9 eV. Sorted afterwards, those with a face that is said to be made neutral by a partly filled plane, or with a warning of a field, did no better than predicting no change, and those with a gap of over 6 eV were about 1.2 eV off. The work and the dipole are unchecked. About a fifth of the library was added after this comparison: most of its magnets, ordered alloys and semimetals, every crystal of over 24 atoms, and those with Pr, Nd or a noble gas.", "properties": {"valence offset": {"bar": "missed, with a mean error in a change of 0.92 eV, against a bar of 0.35 and 1.76 for predicting no change", "least_change_taken_as_resolved": "0.95 eV"}, "conduction offset": {"bar": "missed, with a mean error in a change of 0.70 eV, against a bar of 0.35 and 1.42 for predicting no change", "least_change_taken_as_resolved": "0.95 eV"}}}, "known_limit": "Our DFT code often warns that a k-mesh, which is shifted off Γ, lacks the crystal's symmetry. For 107 bulk crystals with that warning, the HSE06 gaps were within 0.1 eV of VASP's. Its effect on the slabs is untested.", "warnings": ["AlGaAs₂ is a small ordered cell, which stands for a crystal whose mixed atoms are usually disordered. Its gap and band edges may differ from a random one's by a few tenths of an eV.", "Nothing tests how far the two crystals would react in time, or whether this interface could be grown. Other faces, endings or oxygen contents can give very different values."], "caution": "Some of these results are doubtful; see the notes after them.", "substrate": {"formula": "AlGaAs2", "space_group": "P-4m2", "lattice_lengths_A": [3.996, 3.996, 5.672], "face": "(112)", "cells_in_the_ending": 1, "outer_planes_before_relaxing": "AlGaAs₂, AlGaAs₂ at 2.0 Å", "on_the_relaxed_bare_face": "each element's outermost atom lies at a depth of 0.0 Å for As, 0.7 Å for Ga and 0.7 Å for Al", "hse06_gap_eV": 1.75, "r2scan_rvv10_gap_without_spin_orbit_coupling_eV": 1.46, "spin_orbit_coupling_included": true, "bare_ionisation_energy_eV": 5.47, "bare_electron_affinity_eV": 3.72}, "film": {"formula": "MgAl2O4", "space_group": "Fd-3m", "lattice_lengths_A": [8.062, 8.062, 8.062], "face": "(110)", "cells_in_the_ending": 1, "outer_planes_before_relaxing": "AlO, O at 0.3 Å, Mg₂Al₂O₄ at 1.6 Å, Al₂O₂ at 2.9 Å (the cut goes through a plane of Al₂O₂, and leaves it partly filled, with AlO)", "on_the_relaxed_bare_face": "each element's outermost atom lies at a depth of 0.0 Å for O, 0.3 Å for Al and 1.2 Å for Mg", "note": "The lattice lengths are the unstrained crystal's, and the bare levels the strained film's.", "hse06_gap_eV": 7.27, "r2scan_rvv10_gap_without_spin_orbit_coupling_eV": 6.22, "spin_orbit_coupling_included": false, "bare_ionisation_energy_eV": 8.01, "bare_electron_affinity_eV": 0.74}, "fit": "1 cell of MgAl₂O₄(110) on 1 of AlGaAs₂(112), with [1-10] along [1-10], in 45.2 Å² and 142 atoms; the film is strained by −0.7% and −0.9% in the plane and +0.5% along its normal", "values": {"valence_offset_eV": -3.91, "conduction_offset_eV": 1.61, "work_of_separation_J_per_m2": 1.39, "shortest_distance_across_A": 1.8, "interface_dipole_eV": -1.37, "alignment": "straddling (type I), with the lower conduction edge in AlGaAs₂ and the higher valence edge in AlGaAs₂"}, "standard_errors": {}, "definitions": {"valence_offset_eV": "The film's valence edge less the substrate's.", "conduction_offset_eV": "The film's conduction edge less the substrate's.", "work_of_separation_J_per_m2": "The energy to part the interface into two relaxed slabs, with the film still strained.", "shortest_distance_across_A": "The shortest distance between an atom of the substrate and one of the film.", "interface_dipole_eV": "How far joining raises the film's levels against the substrate's, from where a common vacuum level puts them."}, "search": ["the learned potential PET-MAD, with D3's dispersion, relaxed 32 placings, and has a work of separation of 1.35 J/m² for this one", "AlGaAs₂ ends, before relaxing and in one cell of its face, in AlGaAs₂, AlGaAs₂ at 2.0 Å", "MgAl₂O₄ ends, before relaxing and in one cell of its face, in AlO, O at 0.3 Å, Mg₂Al₂O₄ at 1.6 Å, Al₂O₂ at 2.9 Å (the cut goes through a plane of Al₂O₂, and leaves it partly filled, with AlO)", "AlGaAs₂'s indices are on its ordered cell's axes, and its (112) is the (110) face of its parent zincblende"], "other_endings": [], "bonding": "shortest distance across 1.80 Å (O–Al, the film's atom first); contacts within 1.17 times their covalent radii and 0.7 Å of both atoms' shortest: O–Al 2.2 per nm² at 1.80 Å, O–Ga 2.2 per nm² at 2.10 Å, Al–As 2.2 per nm² at 2.74 Å, Mg–As 2.2 per nm² at 2.94 Å", "structure": {"cell_A": [[5.651, 0.0, 0.0], [0.0, 8.007, 0.0], [0.0, 0.0, 56.0]], "symbols": "As Ga Al As As Ga Al As As Ga Al As As Ga Al As As Ga Al As As Ga Al As As Ga Al As As Ga Al As As Ga Al As As Ga Al As As Ga Al As O Al O Mg Mg Al Al O O O O O O Al Al O O Mg Mg Al Al O O O O O O Al Al O O Mg Mg Al Al O O O O O O Al Al O O Mg Mg Al Al O O O O O O Al Al O O Mg Mg Al Al O O O O O O Al Al O O Mg Mg Al Al O O O O O O Al Al O O Mg Mg Al Al O O O O O Al O", "substrate_atoms": 44, "positions_from_the_learned_potential_A": [[4.04, 1.96, 7.12], [5.23, 3.95, 7.8], [5.23, 7.97, 7.79], [4.07, 5.96, 7.13], [1.42, 7.96, 9.36], [2.84, 1.95, 9.28], [2.84, 5.96, 9.25], [1.42, 3.96, 9.38], [4.21, 5.95, 11.32], [5.63, 7.95, 11.37], [5.64, 3.96, 11.37], [4.22, 1.96, 11.34], [1.41, 3.95, 13.35], [2.83, 5.95, 13.35], [2.83, 1.95, 13.35], [1.41, 7.96, 13.35], [4.24, 1.96, 15.35], [0.0, 3.96, 15.35], [0.0, 7.96, 15.35], [4.24, 5.96, 15.36], [1.41, 7.97, 17.35], [2.83, 1.96, 17.35], [2.83, 5.97, 17.35], [1.41, 3.97, 17.36], [4.24, 5.97, 19.35], [0.0, 7.98, 19.36], [0.0, 3.97, 19.36], [4.24, 1.97, 19.36], [1.41, 3.98, 21.36], [2.83, 5.98, 21.36], [2.83, 1.98, 21.36], [1.41, 7.99, 21.36], [4.24, 1.96, 23.34], [5.64, 3.97, 23.35], [0.01, 7.98, 23.37], [4.23, 5.99, 23.37], [1.41, 7.98, 25.38], [2.88, 1.98, 25.38], [2.81, 5.96, 25.38], [1.42, 3.96, 25.32], [4.11, 5.93, 27.45], [5.4, 0.12, 27.19], [5.54, 3.87, 27.2], [3.98, 2.03, 27.53], [1.56, 4.39, 48.88], [0.87, 5.94, 48.54], [0.8, 7.74, 48.67], [0.81, 2.98, 47.67], [3.32, 4.8, 47.62], [5.09, 0.03, 47.4], [2.02, 0.04, 47.25], [2.06, 6.19, 47.2], [2.23, 1.78, 47.34], [4.99, 5.98, 47.62], [4.92, 1.81, 47.46], [0.64, 7.78, 46.05], [3.6, 0.01, 46.31], [3.6, 1.98, 46.16], [0.74, 5.91, 45.89], [0.73, 4.05, 45.91], [3.55, 3.84, 45.93], [3.55, 6.96, 44.65], [0.72, 0.98, 44.55], [2.14, 3.89, 44.61], [4.95, 3.91, 44.63], [4.8, 2.04, 44.62], [5.09, 5.81, 44.59], [2.31, 2.02, 44.6], [2.0, 5.82, 44.54], [3.55, 3.81, 43.34], [0.72, 4.02, 43.33], [0.72, 5.92, 43.18], [3.55, 1.91, 43.18], [3.54, 0.02, 43.02], [0.72, 7.81, 43.02], [0.72, 2.93, 41.75], [3.54, 4.9, 41.75], [4.96, 7.92, 41.75], [2.13, 7.92, 41.75], [1.98, 6.02, 41.75], [2.28, 1.81, 41.75], [5.11, 6.02, 41.75], [4.81, 1.81, 41.74], [0.72, 7.81, 40.47], [3.55, 0.02, 40.47], [3.55, 1.91, 40.31], [0.72, 5.92, 40.31], [0.72, 4.02, 40.16], [3.55, 3.81, 40.16], [3.55, 6.93, 38.88], [0.72, 0.9, 38.88], [2.13, 3.91, 38.88], [4.96, 3.92, 38.88], [4.81, 2.02, 38.88], [5.11, 5.81, 38.88], [2.28, 2.02, 38.88], [1.98, 5.81, 38.88], [3.55, 3.81, 37.61], [0.72, 4.02, 37.6], [0.72, 5.92, 37.45], [3.55, 1.91, 37.45], [3.54, 0.02, 37.29], [0.72, 7.81, 37.29], [0.72, 2.93, 36.02], [3.54, 4.9, 36.02], [4.96, 7.92, 36.02], [2.13, 7.92, 36.02], [1.98, 6.02, 36.02], [2.28, 1.81, 36.02], [5.11, 6.02, 36.02], [4.81, 1.81, 36.02], [0.72, 7.81, 34.74], [3.55, 0.02, 34.74], [3.55, 1.91, 34.58], [0.72, 5.92, 34.58], [0.72, 4.02, 34.43], [3.55, 3.81, 34.43], [3.55, 6.92, 33.16], [0.72, 0.98, 33.22], [2.14, 3.9, 33.15], [4.95, 3.9, 33.15], [4.78, 2.03, 33.16], [5.1, 5.8, 33.19], [2.3, 2.03, 33.15], [1.99, 5.8, 33.17], [3.54, 3.85, 31.8], [0.73, 4.02, 31.86], [0.72, 5.88, 31.82], [3.54, 1.97, 31.64], [3.53, 7.95, 31.49], [0.73, 7.76, 31.72], [0.74, 2.9, 30.21], [3.51, 4.93, 30.14], [5.05, 7.99, 30.51], [2.03, 8.0, 30.45], [1.98, 6.1, 30.3], [2.22, 1.73, 30.4], [5.07, 6.06, 30.43], [4.91, 1.74, 30.46], [0.66, 7.79, 29.05], [0.62, 5.93, 29.08], [0.81, 4.2, 28.72]], "relaxed_positions_A": [[4.04, 1.96, 7.12], [5.23, 3.95, 7.8], [5.23, 7.97, 7.79], [4.07, 5.96, 7.13], [1.42, 7.96, 9.36], [2.84, 1.95, 9.28], [2.84, 5.96, 9.25], [1.42, 3.96, 9.38], [4.21, 5.95, 11.32], [5.63, 7.95, 11.37], [5.64, 3.96, 11.37], [4.22, 1.96, 11.34], [1.41, 3.95, 13.35], [2.83, 5.95, 13.35], [2.83, 1.95, 13.35], [1.41, 7.96, 13.35], [4.24, 1.96, 15.35], [0.0, 3.96, 15.35], [0.0, 7.96, 15.35], [4.24, 5.96, 15.36], [1.41, 7.97, 17.35], [2.83, 1.96, 17.35], [2.83, 5.97, 17.35], [1.41, 3.97, 17.36], [4.24, 5.97, 19.35], [0.0, 7.98, 19.36], [0.0, 3.97, 19.36], [4.24, 1.97, 19.36], [1.41, 3.98, 21.36], [2.83, 5.98, 21.36], [2.83, 1.98, 21.36], [1.41, 7.99, 21.36], [4.24, 1.97, 23.35], [5.63, 3.98, 23.34], [0.01, 7.98, 23.37], [4.23, 5.99, 23.37], [1.41, 8.0, 25.4], [2.87, 2.0, 25.39], [2.81, 5.97, 25.37], [1.4, 3.97, 25.32], [4.1, 5.97, 27.46], [5.41, 0.14, 27.21], [5.54, 3.9, 27.21], [3.99, 2.05, 27.54], [1.57, 4.38, 48.91], [0.88, 5.93, 48.57], [0.81, 7.73, 48.69], [0.82, 2.97, 47.7], [3.33, 4.79, 47.64], [5.1, 0.02, 47.42], [2.03, 0.03, 47.27], [2.07, 6.18, 47.23], [2.24, 1.77, 47.37], [5.0, 5.97, 47.65], [4.93, 1.8, 47.49], [0.65, 7.77, 46.07], [3.62, 0.0, 46.33], [3.61, 1.97, 46.18], [0.75, 5.9, 45.91], [0.74, 4.04, 45.94], [3.56, 3.83, 45.95], [3.56, 6.95, 44.67], [0.73, 0.97, 44.57], [2.15, 3.88, 44.64], [4.96, 3.9, 44.65], [4.81, 2.03, 44.64], [5.1, 5.8, 44.61], [2.32, 2.01, 44.62], [2.01, 5.81, 44.56], [3.56, 3.8, 43.36], [0.73, 4.01, 43.36], [0.73, 5.91, 43.2], [3.56, 1.9, 43.2], [3.56, 0.01, 43.05], [0.73, 7.8, 43.04], [0.73, 2.92, 41.77], [3.56, 4.89, 41.77], [4.97, 7.91, 41.77], [2.14, 7.91, 41.77], [1.99, 6.01, 41.77], [2.29, 1.8, 41.77], [5.12, 6.01, 41.77], [4.82, 1.8, 41.77], [0.73, 7.8, 40.49], [3.56, 0.01, 40.49], [3.56, 1.9, 40.34], [0.73, 5.91, 40.34], [0.73, 4.01, 40.18], [3.56, 3.8, 40.18], [3.56, 6.92, 38.9], [0.73, 0.89, 38.9], [2.14, 3.9, 38.91], [4.97, 3.91, 38.9], [4.82, 2.01, 38.91], [5.12, 5.8, 38.9], [2.29, 2.01, 38.9], [2.0, 5.8, 38.9], [3.56, 3.8, 37.63], [0.73, 4.01, 37.63], [0.73, 5.91, 37.47], [3.56, 1.9, 37.47], [3.56, 0.01, 37.32], [0.73, 7.8, 37.32], [0.73, 2.92, 36.04], [3.56, 4.89, 36.04], [4.97, 7.91, 36.04], [2.14, 7.91, 36.04], [1.99, 6.01, 36.04], [2.29, 1.8, 36.04], [5.12, 6.01, 36.04], [4.82, 1.8, 36.04], [0.73, 7.8, 34.76], [3.56, 0.01, 34.76], [3.56, 1.9, 34.61], [0.73, 5.91, 34.61], [0.73, 4.01, 34.45], [3.56, 3.8, 34.45], [3.56, 6.92, 33.17], [0.73, 0.96, 33.23], [2.15, 3.89, 33.17], [4.96, 3.89, 33.16], [4.79, 2.02, 33.18], [5.11, 5.79, 33.21], [2.31, 2.02, 33.18], [2.0, 5.79, 33.19], [3.55, 3.84, 31.83], [0.74, 4.01, 31.88], [0.73, 5.87, 31.83], [3.55, 1.96, 31.65], [3.54, 7.94, 31.5], [0.74, 7.76, 31.72], [0.75, 2.9, 30.21], [3.52, 4.92, 30.15], [5.06, 7.99, 30.51], [2.04, 7.99, 30.45], [1.99, 6.08, 30.33], [2.22, 1.73, 30.42], [5.08, 6.05, 30.44], [4.92, 1.73, 30.48], [0.68, 7.78, 29.06], [0.64, 5.92, 29.1], [0.81, 4.21, 28.72]], "largest_force_eV_per_A": 0.058}, "notes_on_the_results": {"warnings": ["MgAl₂O₄'s bare levels, and so the dipole, are those of its partly filled plane, and may be far from a real surface's. So may the line-up, where the crystals hardly bond."]}, "run_times": ["structure search with the learned potential PET-MAD and D3 (142 atoms): 392 s on 16 vCPUs (AMD EPYC).", "r²SCAN+rVV10 potentials and edges of a bulk crystal in our DFT code, 2 runs (4 to 14 atoms): 4 to 7 s each on 16 vCPUs (AMD EPYC, Intel Xeon).", "HSE06 band edges of a bulk crystal in our DFT code, 2 runs (4 to 14 atoms): 9 to 11 s each on 16 vCPUs (AMD EPYC, Intel Xeon).", "r²SCAN+rVV10 relaxation of a slab in our DFT code, 3 runs (44 to 142 atoms): 38 to 436 s each on 16 vCPUs (AMD EPYC, Intel Xeon).", "r²SCAN+rVV10 single point of a slab in our DFT code, 3 runs (44 to 142 atoms): 35 to 165 s each on 16 vCPUs (AMD EPYC)."]}